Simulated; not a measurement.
{"material": "Pmmn Ag₃Sn(100) on Pnma GdScO₃(001)", "family": "metals on semiconductors and insulators", "design": {"substrate": "GdScO3", "film": "Ag3Sn", "fit": 1}, "method": "One abrupt interface between two stoichiometric slabs in vacuum, at 0 K, with the film strained to the substrate. Indices are on the axes of each space group's standard setting. Each crystal was relaxed beforehand in r²SCAN+rVV10 in VASP. The learned potential PET-MAD ranked its faces and endings, and with D3 chose the arrangement, and but for magnetic metals and some other magnets set the film's thinning and inner displacements and each slab's far face, which DFT holds as they are. r²SCAN+rVV10 in our DFT code (PAW, 480 eV, dipole correction) relaxed up to 6 Å on each side of the interface, and the same atoms of each slab alone, for up to three pairs of endings. The values are those of the pair with the highest work of separation less the cost of its two cuts, which is the potential's less what the bare slabs gain in DFT. Band edges are those of the unstrained bulk crystals in HSE06, plus any spin–orbit shift from r²SCAN in VASP, lined up by the atoms' potentials in each slab's middle, and followed to the interface along any field there.", "check_against_measurements": {"summary": "The barriers were compared with published measurements on 249 pairs, whatever face was measured and with a pair's two barriers related by its measured gap, and were 0.45 eV off for electrons and 0.53 for holes (root mean square), with the largest misses on wide gaps. Their differences between two substrates under one metal beat predicting none, though for electrons only narrowly without the gaps of over 5 eV, but those between two metals on one substrate didn't: they were 0.44 eV off against 0.38, though 70% of those measured at 0.2 eV or more had the right sign. The works were compared with those of 62 pairs, mostly from liquid drops on ceramics or glass and then raised by 28% (the median by which the solid metals' calculated surface energies exceed their liquids' measured surface tensions), and were 0.76 J/m² too high on average, most of all on nitrides, SiC and diamond, and their differences were worse than predicting none (1.04 against 0.54 J/m²). The dipole is unchecked. Where two metals' barriers were calculated to differ by 0.65 eV or more, the measured difference was typically a third of that, so a ranking of metals is the calculation's, and may not hold in real contacts. The 25 electron barriers that were calculated at 0.6 eV or less, with 1.5 eV or more for holes, were 0.5 eV too low on average. About a fifth of the library was added after this comparison: most of its magnets, ordered alloys and semimetals, every crystal of over 24 atoms, and those with Pr, Nd or a noble gas. Eleven electron barriers with those metals, seven of them Cr's, were then 0.77 eV off, or 0.43 without Cr on BN, which was 2.2 eV too low. Three more were stopped unfinished.", "properties": {"electron barrier": {"bar": "missed, with an error in a change of substrate of 0.63 eV, against a bar of 0.40 and 1.31 for predicting no change", "least_change_taken_as_resolved": "0.65 eV"}, "hole barrier": {"bar": "missed, with an error in a change of substrate of 0.80 eV, against a bar of 0.40 and 1.71 for predicting no change", "least_change_taken_as_resolved": "0.8 eV"}}, "failed": {"a barrier's change between two metals on one substrate": "an error of 0.44 eV, against a bar of 0.40 and 0.38 for predicting no change", "work of separation": "an error in a change of 1.04 J/m², against a bar of 0.45 and 0.54 for predicting no change"}}, "warnings": ["The 4f electrons of Gd are held in the core, as for a trivalent atom, by pslibrary's PAW files with an added f projector that was set by agreement with VASP.", "Nothing tests how far the two crystals would react in time, or whether this interface could be grown. Other faces, endings or oxygen contents can give very different values."], "caution": "Some of these results are doubtful; see the notes after them.", "substrate": {"formula": "GdScO3", "space_group": "Pnma", "lattice_lengths_A": [5.74, 7.91, 5.451], "face": "(001)", "cells_in_the_ending": 1, "outer_planes_before_relaxing": "O₂, O at 0.4 Å, Gd₂Sc₂ at 1.0 Å, O at 1.7 Å", "on_the_relaxed_bare_face": "each element's outermost atom lies at a depth of 0.0 Å for O, 0.7 Å for Gd and 0.8 Å for Sc", "hse06_gap_eV": 6.28, "r2scan_rvv10_gap_without_spin_orbit_coupling_eV": 5.03, "spin_orbit_coupling_included": true, "bare_ionisation_energy_eV": 6.68, "bare_electron_affinity_eV": 0.4}, "film": {"formula": "Ag3Sn", "space_group": "Pmmn", "lattice_lengths_A": [4.764, 6.022, 5.165], "face": "(100)", "cells_in_the_ending": 1, "outer_planes_before_relaxing": "Ag₃Sn, Ag₃Sn at 2.4 Å", "on_the_relaxed_bare_face": "each element's outermost atom lies at a depth of 0.0 Å for Sn and 0.1 Å for Ag", "note": "The lattice lengths are the unstrained crystal's, and the bare levels the strained film's.", "bare_work_function_eV": 4.57}, "fit": "3 cells of Ag₃Sn(100) on 2 of GdScO₃(001), with [010] along [100], in 90.8 Å² and 200 atoms; the film is strained by +2.1% and −4.7% in the plane and +1.8% along its normal", "values": {"electron_barrier_eV": 3.24, "hole_barrier_eV": 3.04, "work_of_separation_J_per_m2": 0.95, "shortest_distance_across_A": 2.18, "interface_dipole_eV": 0.93}, "standard_errors": {}, "definitions": {"electron_barrier_eV": "The substrate's conduction edge less the Fermi level.", "hole_barrier_eV": "The Fermi level less the substrate's valence edge.", "work_of_separation_J_per_m2": "The energy to part the interface into two relaxed slabs, with the film still strained.", "shortest_distance_across_A": "The shortest distance between an atom of the substrate and one of the film.", "interface_dipole_eV": "How far joining raises the film's levels against the substrate's, from where a common vacuum level puts them."}, "search": ["the learned potential PET-MAD, with D3's dispersion, relaxed 32 placings, and has a work of separation of 1.06 J/m² for this one", "GdScO₃ ends, before relaxing and in one cell of its face, in O₂, O at 0.4 Å, Gd₂Sc₂ at 1.0 Å, O at 1.7 Å", "Ag₃Sn ends, before relaxing and in one cell of its face, in Ag₃Sn, Ag₃Sn at 2.4 Å", "the potential has no spin, and was given Y in place of Gd"], "other_endings": [], "bonding": "shortest distance across 2.18 Å (Sn–O, the film's atom first); contacts within 1.17 times their covalent radii and 0.7 Å of both atoms' shortest: Sn–O 1.1 per nm² at 2.18 Å, Ag–O 4.4 per nm² at 2.30–2.38 Å, Ag–Gd 4.4 per nm² at 3.08–3.41 Å, Sn–Sc 2.2 per nm² at 3.30–3.32 Å, Ag–Sc 2.2 per nm² at 3.60–3.63 Å, Sn–Gd 2.2 per nm² at 3.70–3.73 Å", "structure": {"cell_A": [[5.74, 0.0, 0.0], [0.0, 15.819, 0.0], [0.0, 0.0, 43.2]], "symbols": "O O O Gd Sc Sc Gd O O O O O O Gd Sc Sc Gd O O O O O O Gd Sc Sc Gd O O O O O O Gd Sc Sc Gd O O O O O O Gd Sc Sc Gd O O O O O O Gd Sc Sc Gd O O O O O O Gd Sc Sc Gd O O O O O O Gd Sc Sc Gd O O O O O O Gd Sc Sc Gd O O O O O O Gd Sc Sc Gd O O O O O O Gd Sc Sc Gd O O O O O O Gd Sc Sc Gd O O O O O O Gd Sc Sc Gd O O O O O O Gd Sc Sc Gd O O O Ag Ag Ag Sn Ag Ag Ag Sn Ag Ag Ag Sn Ag Ag Ag Sn Ag Ag Ag Sn Ag Ag Ag Sn Ag Ag Ag Sn Ag Ag Ag Sn Ag Ag Ag Sn Ag Ag Ag Sn Ag Ag Ag Sn Ag Ag Ag Sn Ag Ag Ag Sn Ag Ag Ag Sn Ag Ag Ag Sn", "substrate_atoms": 140, "positions_from_the_learned_potential_A": [[2.09, 3.77, 6.62], [2.09, 0.19, 6.63], [0.33, 5.93, 6.88], [3.09, 1.98, 7.36], [0.23, 15.78, 7.41], [0.22, 4.0, 7.4], [2.61, 5.93, 7.4], [5.37, 1.98, 7.68], [4.08, 4.5, 8.47], [4.08, 7.36, 8.47], [1.09, 4.39, 9.16], [1.09, 7.46, 9.16], [2.53, 1.98, 9.43], [5.37, 5.93, 9.94], [2.91, 15.8, 10.1], [2.91, 3.97, 10.1], [0.37, 1.98, 10.21], [3.21, 5.93, 10.8], [4.62, 3.38, 11.14], [4.62, 0.58, 11.14], [1.76, 3.44, 11.76], [1.76, 0.51, 11.76], [0.3, 5.93, 12.12], [3.23, 1.98, 12.7], [0.0, 0.0, 12.8], [0.0, 3.95, 12.8], [2.51, 5.93, 12.9], [5.44, 1.98, 13.48], [3.98, 4.47, 13.84], [3.98, 7.4, 13.84], [1.11, 4.47, 14.48], [1.11, 7.4, 14.48], [2.57, 1.98, 14.84], [5.38, 5.93, 15.42], [2.87, 0.0, 15.52], [2.87, 3.95, 15.52], [0.36, 1.98, 15.62], [3.17, 5.93, 16.2], [4.63, 3.44, 16.56], [4.63, 0.51, 16.56], [1.76, 3.44, 17.21], [1.76, 0.51, 17.21], [0.3, 5.93, 17.57], [3.23, 1.98, 18.15], [0.0, 0.0, 18.25], [0.0, 3.95, 18.25], [2.51, 5.93, 18.35], [5.44, 1.98, 18.93], [3.98, 4.47, 19.29], [3.98, 7.4, 19.29], [1.11, 4.5, 19.93], [1.16, 7.36, 19.89], [2.54, 1.98, 20.26], [5.38, 6.0, 20.82], [2.84, 15.82, 20.94], [2.84, 3.95, 20.94], [0.37, 1.96, 21.06], [3.2, 5.92, 21.63], [4.62, 3.4, 21.95], [4.6, 0.55, 21.98], [1.69, 3.41, 22.62], [1.69, 0.53, 22.63], [0.33, 5.92, 23.08], [3.18, 1.97, 23.58], [5.6, 15.79, 23.62], [5.61, 3.98, 23.59], [2.58, 5.92, 23.69], [5.45, 1.98, 24.24], [3.78, 4.24, 24.44], [3.68, 7.64, 24.35], [2.09, 11.67, 6.62], [2.09, 8.1, 6.63], [0.33, 13.84, 6.88], [3.09, 9.89, 7.36], [0.23, 7.87, 7.41], [0.22, 11.91, 7.4], [2.61, 13.84, 7.4], [5.37, 9.89, 7.68], [4.08, 12.41, 8.47], [4.08, 15.27, 8.47], [1.09, 12.3, 9.16], [1.09, 15.37, 9.16], [2.53, 9.89, 9.43], [5.37, 13.84, 9.94], [2.91, 7.89, 10.1], [2.91, 11.88, 10.1], [0.37, 9.89, 10.21], [3.21, 13.84, 10.8], [4.62, 11.29, 11.14], [4.62, 8.49, 11.14], [1.76, 11.35, 11.76], [1.76, 8.42, 11.76], [0.3, 13.84, 12.12], [3.23, 9.89, 12.7], [0.0, 7.91, 12.8], [0.0, 11.86, 12.8], [2.51, 13.84, 12.9], [5.44, 9.89, 13.48], [3.98, 12.38, 13.84], [3.98, 15.31, 13.84], [1.11, 12.38, 14.48], [1.11, 15.31, 14.48], [2.57, 9.89, 14.84], [5.38, 13.84, 15.42], [2.87, 7.91, 15.52], [2.87, 11.86, 15.52], [0.36, 9.89, 15.62], [3.17, 13.84, 16.2], [4.63, 11.35, 16.56], [4.63, 8.42, 16.56], [1.76, 11.35, 17.21], [1.76, 8.42, 17.21], [0.3, 13.84, 17.57], [3.23, 9.89, 18.15], [0.0, 7.91, 18.25], [0.0, 11.86, 18.25], [2.51, 13.84, 18.35], [5.44, 9.89, 18.93], [3.98, 12.38, 19.29], [3.98, 15.31, 19.29], [1.17, 12.42, 19.89], [1.1, 15.28, 19.94], [2.55, 9.89, 20.27], [5.38, 13.77, 20.83], [2.86, 7.93, 20.98], [2.86, 11.83, 20.97], [0.38, 9.88, 21.07], [3.2, 13.85, 21.62], [4.77, 11.53, 21.77], [4.77, 8.24, 21.77], [1.68, 11.3, 22.64], [1.69, 8.47, 22.65], [0.32, 13.85, 23.08], [2.95, 9.89, 23.92], [5.54, 7.93, 23.59], [5.53, 11.84, 23.59], [2.57, 13.85, 23.68], [5.21, 9.89, 24.07], [3.68, 12.14, 24.35], [3.76, 15.54, 24.47], [3.47, 2.1, 36.37], [4.91, 4.68, 36.31], [2.03, 4.68, 36.31], [0.6, 2.07, 36.58], [0.6, 5.6, 33.93], [4.93, 2.96, 33.94], [2.01, 2.96, 33.94], [3.46, 5.6, 33.91], [3.47, 2.1, 31.49], [4.9, 4.68, 31.49], [2.04, 4.67, 31.49], [0.6, 2.04, 31.49], [0.49, 5.56, 29.06], [4.88, 2.96, 29.02], [1.97, 3.01, 29.18], [3.36, 5.59, 28.98], [3.24, 2.04, 26.84], [4.62, 4.63, 26.62], [1.72, 4.5, 26.62], [0.41, 2.0, 26.31], [3.47, 7.37, 36.37], [4.91, 9.95, 36.31], [2.03, 9.95, 36.31], [0.6, 7.34, 36.58], [0.6, 10.88, 33.93], [4.93, 8.23, 33.94], [2.01, 8.23, 33.94], [3.46, 10.88, 33.91], [3.47, 7.38, 31.49], [4.9, 9.95, 31.49], [2.04, 9.94, 31.49], [0.6, 7.31, 31.49], [0.66, 10.89, 29.1], [4.99, 8.26, 29.03], [2.07, 8.21, 29.12], [3.55, 10.87, 29.1], [3.65, 7.44, 26.67], [5.09, 9.98, 26.61], [2.14, 9.92, 26.83], [0.8, 7.25, 26.63], [3.47, 12.64, 36.37], [4.91, 15.22, 36.31], [2.03, 15.23, 36.31], [0.6, 12.62, 36.58], [0.6, 0.33, 33.93], [4.93, 13.5, 33.94], [2.01, 13.51, 33.94], [3.46, 0.33, 33.91], [3.47, 12.65, 31.49], [4.9, 15.22, 31.49], [2.04, 15.22, 31.49], [0.6, 12.59, 31.49], [0.54, 0.31, 29.08], [4.96, 13.52, 29.01], [2.07, 13.53, 29.02], [3.41, 0.31, 29.12], [3.58, 12.52, 26.67], [4.72, 15.22, 26.67], [1.83, 15.29, 26.57], [0.73, 12.66, 26.6]], "relaxed_positions_A": [[2.09, 3.77, 6.62], [2.09, 0.19, 6.63], [0.33, 5.93, 6.88], [3.09, 1.98, 7.36], [0.23, 15.78, 7.41], [0.22, 4.0, 7.4], [2.61, 5.93, 7.4], [5.37, 1.98, 7.68], [4.08, 4.5, 8.47], [4.08, 7.36, 8.47], [1.09, 4.39, 9.16], [1.09, 7.46, 9.16], [2.53, 1.98, 9.43], [5.37, 5.93, 9.94], [2.91, 15.8, 10.1], [2.91, 3.97, 10.1], [0.37, 1.98, 10.21], [3.21, 5.93, 10.8], [4.62, 3.38, 11.14], [4.62, 0.58, 11.14], [1.76, 3.44, 11.76], [1.76, 0.51, 11.76], [0.3, 5.93, 12.12], [3.23, 1.98, 12.7], [0.0, 0.0, 12.8], [0.0, 3.95, 12.8], [2.51, 5.93, 12.9], [5.44, 1.98, 13.48], [3.98, 4.47, 13.84], [3.98, 7.4, 13.84], [1.11, 4.47, 14.48], [1.11, 7.4, 14.48], [2.57, 1.98, 14.84], [5.38, 5.93, 15.42], [2.87, 0.0, 15.52], [2.87, 3.95, 15.52], [0.36, 1.98, 15.62], [3.17, 5.93, 16.2], [4.63, 3.44, 16.56], [4.63, 0.51, 16.56], [1.76, 3.44, 17.21], [1.76, 0.51, 17.21], [0.3, 5.93, 17.57], [3.23, 1.98, 18.15], [0.0, 0.0, 18.25], [0.0, 3.95, 18.25], [2.51, 5.93, 18.35], [5.44, 1.98, 18.93], [3.98, 4.47, 19.29], [3.98, 7.4, 19.29], [1.11, 4.46, 19.94], [1.16, 7.37, 19.9], [2.57, 1.98, 20.31], [5.37, 5.99, 20.85], [2.85, 15.82, 20.95], [2.85, 3.95, 20.95], [0.37, 1.98, 21.07], [3.16, 5.92, 21.62], [4.62, 3.44, 21.99], [4.61, 0.52, 22.0], [1.71, 3.45, 22.66], [1.7, 0.5, 22.66], [0.31, 5.93, 23.13], [3.2, 1.98, 23.64], [5.61, 15.8, 23.63], [5.62, 3.98, 23.63], [2.57, 5.91, 23.73], [5.51, 1.98, 24.26], [3.8, 4.22, 24.51], [3.7, 7.64, 24.4], [2.09, 11.67, 6.62], [2.09, 8.1, 6.63], [0.33, 13.84, 6.88], [3.09, 9.89, 7.36], [0.23, 7.87, 7.41], [0.22, 11.91, 7.4], [2.61, 13.84, 7.4], [5.37, 9.89, 7.68], [4.08, 12.41, 8.47], [4.08, 15.27, 8.47], [1.09, 12.3, 9.16], [1.09, 15.37, 9.16], [2.53, 9.89, 9.43], [5.37, 13.84, 9.94], [2.91, 7.89, 10.1], [2.91, 11.88, 10.1], [0.37, 9.89, 10.21], [3.21, 13.84, 10.8], [4.62, 11.29, 11.14], [4.62, 8.49, 11.14], [1.76, 11.35, 11.76], [1.76, 8.42, 11.76], [0.3, 13.84, 12.12], [3.23, 9.89, 12.7], [0.0, 7.91, 12.8], [0.0, 11.86, 12.8], [2.51, 13.84, 12.9], [5.44, 9.89, 13.48], [3.98, 12.38, 13.84], [3.98, 15.31, 13.84], [1.11, 12.38, 14.48], [1.11, 15.31, 14.48], [2.57, 9.89, 14.84], [5.38, 13.84, 15.42], [2.87, 7.91, 15.52], [2.87, 11.86, 15.52], [0.36, 9.89, 15.62], [3.17, 13.84, 16.2], [4.63, 11.35, 16.56], [4.63, 8.42, 16.56], [1.76, 11.35, 17.21], [1.76, 8.42, 17.21], [0.3, 13.84, 17.57], [3.23, 9.89, 18.15], [0.0, 7.91, 18.25], [0.0, 11.86, 18.25], [2.51, 13.84, 18.35], [5.44, 9.89, 18.93], [3.98, 12.38, 19.29], [3.98, 15.31, 19.29], [1.16, 12.4, 19.89], [1.11, 15.32, 19.94], [2.58, 9.89, 20.31], [5.37, 13.79, 20.85], [2.86, 7.94, 20.99], [2.86, 11.84, 20.99], [0.37, 9.89, 21.1], [3.16, 13.86, 21.61], [4.75, 11.56, 21.82], [4.75, 8.22, 21.81], [1.68, 11.34, 22.66], [1.69, 8.44, 22.66], [0.3, 13.85, 23.12], [2.97, 9.89, 23.94], [5.55, 7.93, 23.62], [5.55, 11.85, 23.62], [2.57, 13.87, 23.72], [5.26, 9.89, 24.09], [3.7, 12.14, 24.41], [3.79, 15.56, 24.51], [3.43, 2.08, 36.41], [4.87, 4.66, 36.35], [1.99, 4.66, 36.35], [0.56, 2.05, 36.62], [0.56, 5.58, 33.97], [4.89, 2.94, 33.99], [1.97, 2.94, 33.98], [3.43, 5.59, 33.95], [3.43, 2.08, 31.54], [4.86, 4.66, 31.54], [2.0, 4.65, 31.54], [0.56, 2.02, 31.54], [0.48, 5.55, 29.13], [4.87, 2.95, 29.07], [1.97, 3.0, 29.23], [3.37, 5.59, 29.05], [3.22, 2.02, 26.9], [4.59, 4.6, 26.67], [1.69, 4.49, 26.7], [0.4, 1.97, 26.34], [3.43, 7.35, 36.41], [4.87, 9.93, 36.35], [1.99, 9.93, 36.35], [0.56, 7.32, 36.62], [0.56, 10.86, 33.97], [4.89, 8.21, 33.99], [1.97, 8.22, 33.98], [3.43, 10.86, 33.95], [3.43, 7.36, 31.54], [4.86, 9.93, 31.54], [2.0, 9.92, 31.54], [0.56, 7.29, 31.54], [0.61, 10.85, 29.15], [4.96, 8.26, 29.07], [2.05, 8.2, 29.17], [3.51, 10.88, 29.16], [3.64, 7.43, 26.69], [5.07, 9.95, 26.64], [2.12, 9.91, 26.9], [0.79, 7.23, 26.72], [3.43, 12.62, 36.41], [4.87, 15.2, 36.35], [1.99, 15.21, 36.35], [0.56, 12.6, 36.62], [0.56, 0.31, 33.97], [4.89, 13.49, 33.99], [1.97, 13.49, 33.98], [3.43, 0.31, 33.95], [3.43, 12.63, 31.54], [4.86, 15.2, 31.54], [2.0, 15.2, 31.54], [0.56, 12.57, 31.54], [0.52, 0.29, 29.14], [4.95, 13.53, 29.05], [2.06, 13.52, 29.07], [3.39, 0.3, 29.19], [3.6, 12.52, 26.69], [4.69, 15.22, 26.69], [1.79, 15.28, 26.68], [0.75, 12.62, 26.69]], "largest_force_eV_per_A": 0.034}, "notes_on_the_results": {"known_limit": "Against measurements of liquid metals on crystals with a gap, this method's works of separation did worse than predicting no change. They are those of ideal, clean faces, and can be many times the measured ones, above all on diamond, SiC and nitrides. Where our DFT code holds a lanthanide's 4f shell in the core, it uses pslibrary's PAW files with an added f projector. That projector was set by agreement with VASP, so a repeat in VASP isn't wholly independent. "}, "run_times": ["structure search with the learned potential PET-MAD and D3 (200 atoms): 451 s on 16 vCPUs (AMD EPYC).", "r²SCAN+rVV10 potentials and edges of a bulk crystal in our DFT code (20 atoms): 10 s on 16 vCPUs (AMD EPYC).", "HSE06 band edges of a bulk crystal in our DFT code (20 atoms): 62 s on 60 vCPUs (AMD EPYC).", "r²SCAN+rVV10 relaxation of a slab in our DFT code, 2 runs (140 to 200 atoms): 1,344 to 5,698 s each on 16 vCPUs (AMD EPYC, Intel Xeon).", "r²SCAN+rVV10 single point of a slab in our DFT code (200 atoms): 891 s on 60 vCPUs (Intel Xeon).", "r²SCAN+rVV10 single point of a slab in our DFT code (140 atoms): 481 s on 16 vCPUs (AMD EPYC).", "r²SCAN+rVV10 relaxation of a slab in our DFT code (60 atoms): 136 s on 16 vCPUs (AMD EPYC).", "r²SCAN+rVV10 single point of a slab in our DFT code (60 atoms): 78 s on 16 vCPUs (AMD EPYC)."]}